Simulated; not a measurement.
{"material": "Fm-3m HoN(100) on P4₂/mnm MnF₂(110)", "family": "junctions of semiconductors and insulators", "design": {"substrate": "MnF2", "film": "HoN", "fit": 1}, "method": "One abrupt interface between two stoichiometric slabs in vacuum, at 0 K, with the film strained to the substrate. Indices are on the axes of each space group's standard setting. Each crystal was relaxed beforehand in r²SCAN+rVV10 in VASP. The learned potential PET-MAD ranked its faces and endings, and with D3 chose the arrangement, and but for magnetic metals and some other magnets set the film's thinning and inner displacements and each slab's far face, which DFT holds as they are. r²SCAN+rVV10 in our DFT code (PAW, 480 eV, dipole correction) relaxed up to 6 Å on each side of the interface, and the same atoms of each slab alone, for up to three pairs of endings. The values are those of the pair with the highest work of separation less the cost of its two cuts, which is the potential's less what the bare slabs gain in DFT. Band edges are those of the unstrained bulk crystals in HSE06, plus any spin–orbit shift from r²SCAN in VASP, lined up by the atoms' potentials in each slab's middle, and followed to the interface along any field there.", "check_against_measurements": {"summary": "The valence offsets were compared with published measurements on 103 pairs, whatever face was measured, and the conduction offsets on 40, many of them derived from measured gaps. They were 0.91 and 0.93 eV off (root mean square). Half of the valence offsets were within 0.38 eV, but 19 missed by over 1 eV, and the worst by 3.9 eV. Sorted afterwards, those with a face that is said to be made neutral by a partly filled plane, or with a warning of a field, did no better than predicting no change, and those with a gap of over 6 eV were about 1.2 eV off. The work and the dipole are unchecked. About a fifth of the library was added after this comparison: most of its magnets, ordered alloys and semimetals, every crystal of over 24 atoms, and those with Pr, Nd or a noble gas.", "properties": {"valence offset": {"bar": "missed, with a mean error in a change of 0.92 eV, against a bar of 0.35 and 1.76 for predicting no change", "least_change_taken_as_resolved": "0.95 eV"}, "conduction offset": {"bar": "missed, with a mean error in a change of 0.70 eV, against a bar of 0.35 and 1.42 for predicting no change", "least_change_taken_as_resolved": "0.95 eV"}}}, "known_limit": "Where our DFT code holds a lanthanide's 4f shell in the core, it uses pslibrary's PAW files with an added f projector. That projector was set by agreement with VASP, so a repeat in VASP isn't wholly independent.", "warnings": ["HSE06 can miss a magnet's gap by over 1 eV. It makes those of iron(III)'s and chromium(III)'s oxides too wide, and those of manganese(II)'s compounds too narrow.", "The 4f electrons of Ho are held in the core, as for a trivalent atom, by pslibrary's PAW files with an added f projector that was set by agreement with VASP.", "Nothing tests how far the two crystals would react in time, or whether this interface could be grown. Other faces, endings or oxygen contents can give very different values."], "substrate": {"formula": "MnF2", "space_group": "P4_2/mnm", "lattice_lengths_A": [4.835, 4.835, 3.29], "face": "(110)", "cells_in_the_ending": 1, "outer_planes_before_relaxing": "F, Mn₂F₂ at 1.3 Å, F at 2.7 Å", "on_the_relaxed_bare_face": "each element's outermost atom lies at a depth of 0.0 Å for F and 1.2 Å for Mn", "space_group_note": "The group is that without the spins. The cell was relaxed in a magnetic order of lower symmetry.", "hse06_gap_eV": 4.82, "r2scan_rvv10_gap_without_spin_orbit_coupling_eV": 2.88, "spin_orbit_coupling_included": false, "bare_ionisation_energy_eV": 7.56, "bare_electron_affinity_eV": 2.74}, "film": {"formula": "HoN", "space_group": "Fm-3m", "lattice_lengths_A": [4.844, 4.844, 4.844], "face": "(100)", "cells_in_the_ending": 1, "outer_planes_before_relaxing": "HoN, HoN at 2.4 Å", "on_the_relaxed_bare_face": "each element's outermost atom lies at a depth of 0.0 Å for Ho and 0.1 Å for N", "note": "The lattice lengths are the unstrained crystal's, and the bare levels the strained film's.", "hse06_gap_eV": 0.83, "r2scan_rvv10_gap_without_spin_orbit_coupling_eV": 0.37, "spin_orbit_coupling_included": true, "bare_ionisation_energy_eV": 3.59, "bare_electron_affinity_eV": 2.76}, "fit": "2 cells of HoN(100) on 1 of MnF₂(110), with [011] along [001], in 22.5 Å² and 76 atoms; the film is strained by −0.2% and −4.0% in the plane and +1.0% along its normal", "values": {"valence_offset_eV": 3.92, "conduction_offset_eV": -0.07, "work_of_separation_J_per_m2": 0.7, "shortest_distance_across_A": 2.34, "interface_dipole_eV": -0.05, "alignment": "between types I and II, as the two conduction edges are nearly level"}, "standard_errors": {}, "definitions": {"valence_offset_eV": "The film's valence edge less the substrate's.", "conduction_offset_eV": "The film's conduction edge less the substrate's.", "work_of_separation_J_per_m2": "The energy to part the interface into two relaxed slabs, with the film still strained.", "shortest_distance_across_A": "The shortest distance between an atom of the substrate and one of the film.", "interface_dipole_eV": "How far joining raises the film's levels against the substrate's, from where a common vacuum level puts them."}, "search": ["the learned potential PET-MAD, with D3's dispersion, relaxed 32 placings, and has a work of separation of 1.27 J/m² for this one", "MnF₂ ends, before relaxing and in one cell of its face, in F, Mn₂F₂ at 1.3 Å, F at 2.7 Å", "HoN ends, before relaxing and in one cell of its face, in HoN, HoN at 2.4 Å", "the potential has no spin, and was given Zn in place of Mn and Y in place of Ho", "in the search, magnetic MnF₂ kept its bulk's structure throughout"], "other_endings": [], "bonding": "shortest distance across 2.34 Å (Ho–F, the film's atom first); contacts within 1.17 times their covalent radii and 0.7 Å of both atoms' shortest: Ho–F 4.4 per nm² at 2.34 Å, Ho–Mn 4.4 per nm² at 3.81 Å", "magnetism": ["bulk MnF₂ is antiferromagnetic, with 4.6 µB on Mn, which came lowest from 7 collinear starts in VASP's r²SCAN before it was relaxed, by 15 meV for each magnetic atom; longer and non-collinear orders weren't tried, and the real crystal's may differ", "in our DFT code's spheres, which differ from VASP's, its magnetic atoms nearest the interface have 4.1 to 4.2 µB on Mn, against 4.1 µB on Mn at the bare face; inside the slab they have 4.2 µB on Mn", "MnF₂'s cells are counted as magnetic ones, and its slab's moments needn't cancel", "with spins started as in the bulk, the joined cell has 0.0 µB, and its parts 0.0"], "moments_of_the_structures_atoms_bohr_magnetons": [-0.08, 4.18, -4.19, 0.03, 0.03, -0.02, -0.02, 4.2, -4.2, 0.03, 0.03, -0.03, -0.03, 4.2, -4.2, 0.03, 0.03, -0.03, -0.03, 4.2, -4.2, 0.03, 0.03, -0.03, -0.03, 4.21, -4.19, 0.03, 0.03, -0.01, -0.02, 4.14, -4.18, 0.04, 0.03, -0.07, -0.0, -0.0, -0.0, -0.0, -0.0, -0.0, 0.0, -0.0, 0.0, -0.0, 0.0, -0.0, 0.0, -0.0, 0.0, -0.0, -0.0, -0.0, -0.0, -0.0, -0.0, -0.0, -0.0, -0.0, -0.0, -0.0, 0.0, -0.0, 0.0, -0.0, 0.0, -0.0, 0.0, -0.0, 0.0, -0.0, 0.0, 0.0, 0.0, 0.0], "structure": {"cell_A": [[3.29, 0.0, 0.0], [0.0, 6.838, 0.0], [0.0, 0.0, 57.6]], "symbols": "F Mn Mn F F F F Mn Mn F F F F Mn Mn F F F F Mn Mn F F F F Mn Mn F F F F Mn Mn F F F Ho N Ho N Ho N Ho N Ho N Ho N Ho N Ho N Ho N Ho N Ho N Ho N Ho N Ho N Ho N Ho N Ho N Ho N Ho N Ho N", "substrate_atoms": 36, "positions_from_the_learned_potential_A": [[0.0, 0.0, 6.68], [0.0, 3.42, 8.02], [1.64, 0.0, 8.02], [1.64, 2.08, 8.02], [1.64, 4.76, 8.02], [0.0, 0.0, 9.36], [0.0, 3.42, 10.1], [0.0, 0.0, 11.44], [1.64, 3.42, 11.44], [1.64, 5.5, 11.44], [1.64, 1.34, 11.44], [0.0, 3.42, 12.78], [0.0, 0.0, 13.52], [0.0, 3.42, 14.86], [1.64, 0.0, 14.86], [1.64, 2.08, 14.86], [1.64, 4.76, 14.86], [0.0, 0.0, 16.2], [0.0, 3.42, 16.94], [0.0, 0.0, 18.28], [1.64, 3.42, 18.28], [1.64, 5.5, 18.28], [1.64, 1.34, 18.28], [0.0, 3.42, 19.62], [0.0, 0.0, 20.36], [0.0, 3.42, 21.7], [1.64, 0.0, 21.7], [1.64, 2.08, 21.7], [1.64, 4.76, 21.7], [0.0, 0.0, 23.04], [0.0, 3.42, 23.78], [0.0, 0.0, 25.12], [1.64, 3.42, 25.12], [1.64, 5.5, 25.12], [1.64, 1.34, 25.12], [0.0, 3.42, 26.46], [1.64, 2.09, 50.92], [3.28, 0.38, 50.86], [3.28, 3.8, 48.49], [1.64, 2.09, 48.51], [1.64, 2.09, 46.0], [3.28, 3.8, 46.0], [3.28, 3.8, 43.56], [1.64, 2.09, 43.56], [1.64, 2.09, 41.11], [3.28, 0.38, 41.11], [3.28, 3.8, 38.67], [1.64, 2.09, 38.67], [1.64, 2.09, 36.22], [3.28, 3.8, 36.22], [3.28, 3.8, 33.77], [1.64, 2.09, 33.77], [1.64, 2.11, 31.27], [3.28, 3.8, 31.34], [3.28, 3.79, 28.7], [1.64, 2.08, 28.96], [1.64, 5.51, 50.92], [3.28, 3.8, 50.86], [3.28, 0.38, 48.49], [1.64, 5.51, 48.51], [1.64, 5.51, 46.0], [3.28, 0.38, 46.0], [3.28, 0.38, 43.56], [1.64, 5.51, 43.56], [1.64, 5.51, 41.11], [3.28, 3.8, 41.11], [3.28, 0.38, 38.67], [1.64, 5.51, 38.67], [1.64, 5.51, 36.22], [3.28, 0.38, 36.22], [3.28, 0.38, 33.77], [1.64, 5.51, 33.77], [1.64, 5.49, 31.26], [3.28, 0.38, 31.29], [3.28, 0.39, 28.87], [1.64, 5.51, 28.91]], "relaxed_positions_A": [[0.0, 0.0, 6.68], [0.0, 3.42, 8.02], [1.64, 0.0, 8.02], [1.64, 2.08, 8.02], [1.64, 4.76, 8.02], [0.0, 0.0, 9.36], [0.0, 3.42, 10.1], [0.0, 0.0, 11.44], [1.64, 3.42, 11.44], [1.64, 5.5, 11.44], [1.64, 1.34, 11.44], [0.0, 3.42, 12.78], [0.0, 0.0, 13.52], [0.0, 3.42, 14.86], [1.64, 0.0, 14.86], [1.64, 2.08, 14.86], [1.64, 4.76, 14.86], [0.0, 0.0, 16.2], [0.0, 3.42, 16.94], [0.0, 0.0, 18.28], [1.64, 3.42, 18.28], [1.64, 5.5, 18.28], [1.64, 1.34, 18.28], [0.0, 3.42, 19.62], [0.0, 0.0, 20.36], [0.0, 3.41, 21.71], [1.64, -0.0, 21.69], [1.65, 2.07, 21.68], [1.65, 4.76, 21.72], [-0.0, 0.03, 23.05], [-0.0, 3.31, 23.8], [-0.0, -0.09, 25.1], [1.64, 3.36, 25.19], [1.64, 5.49, 25.0], [1.64, 1.23, 25.24], [-0.0, 3.61, 26.41], [1.64, 2.11, 50.81], [3.28, 0.4, 50.75], [3.28, 3.82, 48.38], [1.64, 2.11, 48.39], [1.64, 2.11, 45.89], [3.28, 3.82, 45.89], [3.28, 3.82, 43.44], [1.64, 2.11, 43.44], [1.64, 2.11, 41.0], [3.28, 0.4, 41.0], [3.28, 3.82, 38.55], [1.64, 2.11, 38.55], [1.64, 2.11, 36.1], [3.28, 3.82, 36.1], [3.28, 3.82, 33.66], [1.64, 2.11, 33.66], [1.64, 2.14, 31.22], [3.28, 3.83, 31.22], [3.28, 3.82, 28.74], [1.64, 2.11, 28.89], [1.64, 5.53, 50.81], [3.28, 3.82, 50.75], [3.28, 0.4, 48.38], [1.64, 5.53, 48.39], [1.64, 5.53, 45.89], [3.28, 0.4, 45.89], [3.28, 0.4, 43.44], [1.64, 5.53, 43.44], [1.64, 5.53, 41.0], [3.28, 3.82, 41.0], [3.28, 0.4, 38.55], [1.64, 5.53, 38.55], [1.64, 5.53, 36.1], [3.28, 0.4, 36.1], [3.28, 0.4, 33.66], [1.64, 5.53, 33.66], [1.64, 5.51, 31.22], [3.28, 0.4, 31.2], [3.28, 0.42, 28.88], [1.64, 5.55, 28.86]], "largest_force_eV_per_A": 0.076}, "run_times": ["structure search with the learned potential PET-MAD and D3 (76 atoms): 108 s on 16 vCPUs (Intel Xeon).", "r²SCAN+rVV10 potentials and edges of a bulk crystal in our DFT code, 2 runs (2 to 6 atoms): 5 to 6 s each on 16 vCPUs (AMD EPYC).", "HSE06 band edges of a bulk crystal in our DFT code (6 atoms): 20 s on 16 vCPUs (Intel Xeon).", "HSE06 band edges of a bulk crystal in our DFT code (2 atoms): 7 s on 16 vCPUs (AMD EPYC).", "r²SCAN+rVV10 relaxation of a slab in our DFT code, 3 runs (36 to 76 atoms): 55 to 2,572 s each on 16 vCPUs (AMD EPYC, Intel Xeon).", "r²SCAN+rVV10 single point of a slab in our DFT code, 3 runs (36 to 76 atoms): 44 to 691 s each on 16 vCPUs (AMD EPYC)."]}